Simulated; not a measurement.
{"formula": "ScVSn", "space_group": "P4/nmm", "property": "orbital make-up of the electronic states", "method": {"name": "r²SCAN, with Löwdin's projections of the states", "program": "our DFT code", "known_error": "In our tests on 61 crystals, our DFT code and VASP agreed within 0.05 eV on a centre and 1 point on a share nine times in ten, but another choice of orbitals often changes a share by 10 to 60% of itself, and typically moves a centre by 0.1 eV, or by 0.3 for an early metal's d and 0.7 for a metal's p."}, "notes": ["Our DFT code projects the states on free atoms' orbitals, made orthogonal by Löwdin's method, and our own script averages over energy, so counts and shares are approximate.", "A shell's centre is the mean energy of the middle 80% of its filled states, over all its element's atoms, and its marks are the means around their 10% and 90% points. Its count includes its share of the bonds, so a formally empty shell has one too.", "Energies are from the Fermi level, and states are counted down to −17 eV. A shell may have gaps between its marks, so its centre is a mean and needn't be a level. Weight in a distant band can pull a mark far out, and the centre too.", "Densities of states are of both spins, and are converged to about 5%, except beside narrow peaks and in dips. Those at the Fermi level are averaged over about 0.1 eV, so beside a steep edge they take in its tail.", "The rest of the states lies in shells that aren't named, such as most elements' outer s, or in no orbital, as between the atoms. Most metals' empty p shells aren't projected on, so their neighbours' counts and shares take in part of that weight.", "The d shell of Sc is wide enough to take in part of the neighbours' states, so its weight in the filled states and at the Fermi level can be too high.", "These states are calculated without spin–orbit coupling, which would split Sn 5p.", "The remaining notes are on the crystal's structure and ground state.", "r²SCAN can give a metal moments that are too large, or that the real one lacks, and can choose the wrong order.", "r²SCAN's large moments on V made several metals' volumes over 5% too large in our tests."], "values": {"filled_shells": {"Sc 3d": {"electrons_per_atom": 1.8, "centre_eV": -1.52, "lower_mark_eV": -4.9, "upper_mark_eV": -0.2}, "V 3d": {"electrons_per_atom": 3.9, "centre_eV": -1.34, "lower_mark_eV": -3.0, "upper_mark_eV": -0.4}, "Sn 5s": {"electrons_per_atom": 1.4, "centre_eV": -7.88, "lower_mark_eV": -8.7, "upper_mark_eV": -5.5}, "Sn 5p": {"electrons_per_atom": 3.4, "centre_eV": -2.52, "lower_mark_eV": -4.2, "upper_mark_eV": -0.9}}, "states_at_the_fermi_level_per_eV_per_atom": 0.84, "mean_states_per_eV_per_atom_in_ranges_from_the_fermi_level": {"−1.5 to 0 eV": 0.98, "−0.3 to 0 eV": 0.85, "0 to 0.3 eV": 0.7, "0 to 1.5 eV": 0.79}, "shares_at_the_fermi_level_percent": {"V 3d": 50, "Sc 3d": 37, "Sn 5p": 7, "the rest": 6}, "states_at_the_fermi_level_per_eV_per_atom_of_its_element": {"Sc 3d": 0.92, "V 3d": 1.26, "Sn 5s": 0.009, "Sn 5p": 0.18}}, "structure": {"origin_choice": 2, "cell": {"a": 4.052, "c": 7.516}, "sites": [["Sc", "2c", 0.25, 0.25, 0.3403], ["V", "2a", 0.75, 0.25, 0], ["Sn", "2c", 0.25, 0.25, 0.7402]], "relaxed_in": "r²SCAN", "starting_structure": "a guess, made by putting other elements into a known structure and scaling its cell"}, "ground_state": {"method": "r²SCAN", "program": "our DFT code", "energy_above_hull_meV_per_atom": 58, "magnetic_order": "antiferromagnetic"}, "notes_on_the_results": {"notes": ["Within 1.5 eV of the Fermi level the density of states, per eV and atom and averaged over about 0.1 eV, is highest (1.57) at −1.10 eV. It stays above half of that from −1.38 to −0.58 eV. Within 1.5 eV of the Fermi level it is lowest (0.39) at +0.40 eV."]}, "run_times": {"this_property": ["Our DFT code, r²SCAN single point with density of states (6 atoms, 405 k-points, 2,304-point k-mesh for the density of states, spin-polarised): 40 s on 16 vCPUs (AMD EPYC)."]}}